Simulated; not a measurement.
{"formula": "Na2TiTe3O12", "space_group": "C2/m", "property": "effective masses", "method": {"name": "r²SCAN without spin–orbit coupling or phonons, as the bare bands' conductivity masses, averaged over each edge's carriers at 300 K", "program": "The DFT code and BoltzTraP2 26.3.1", "known_error": "In our tests against HSE06 with spin–orbit coupling, r²SCAN's mean masses were 8% off for the electrons of 12 semiconductors and 13% off for the holes of nine, which were mostly too light."}, "notes": ["A carrier's mass is the harmonic mean over directions.", "The distance to the next band is the least at one k-point, among the states within 0.1 eV of the edge.", "Values are capped at 50 mₑ. A heavier mass is only rough, and the interpolation's noise can make it far too light.", "Coordinates of k are in the reciprocal axes of the conventional cell.", "The remaining notes are on the crystal's structure and ground state.", "The gap in r²SCAN is typically 20 to 30% too narrow, by our tests."], "structure": {"cell": {"a": 12.311, "b": 7.182, "c": 7.139, "beta": 125}, "sites": [["Na", "4e", 0.25, 0.25, 0], ["Ti", "2c", 0, 0, 0.5], ["Te", "2a", 0, 0, 0], ["Te", "4f", 0.25, 0.25, 0.5], ["O", "4i", 0.071, 0, 0.8261], ["O", "4i", 0.3222, 0, 0.5667], ["O", "8j", 0.1271, 0.1959, 0.1751], ["O", "8j", 0.129, 0.1904, 0.5701]], "relaxed_in": "r²SCAN", "starting_structure": "a guess, made by putting other elements into another crystal's structure, and relaxing or resizing it with learned potentials"}, "values": {"electron_mass_mₑ": 0.55, "electron_masses_by_direction_mₑ": {"at 4° from [10−1]": 0.47, "along b": 0.57, "at 23° from the normal to the ab plane": 0.64}, "electron_density_of_states_mass_mₑ": 0.54, "effective_density_of_conduction_states_at_300_K_per_cm3": 1e+19, "conduction_bottom_at": "Γ", "distance_to_the_next_conduction_band_eV": 1.62, "hole_mass_mₑ": 2.6, "hole_masses_by_direction_mₑ": {"along a": 1.2, "along b": 2.8, "normal to the ab plane": "over 50"}, "hole_density_of_states_mass_mₑ": 7.6, "effective_density_of_valence_states_at_300_K_per_cm3": 5.2e+20, "valence_top_at": "near k = (0.99, 0.24, −0.48)", "distance_to_the_next_valence_band_eV": 0.11}, "ground_state": {"method": "r²SCAN", "program": "dft", "energy_above_hull_meV_per_atom": 0, "magnetic_order": "none"}, "notes_on_the_results": {"notes": ["Holes, whose edge lies at a point near k = (0.99, 0.24, −0.48): 1.25 mₑ along a, 2.82 along b and 200 normal to the ab plane, with a harmonic mean of 2.59. Their density-of-states mass, with all bands and valleys, is 7.57 mₑ. At the edge's own wavevector, the next band lies 0.39 eV lower. Among the states within 0.1 eV of the edge, that vertical distance falls to about 0.11 eV.", "The remaining notes are on the crystal's structure and ground state.", "The crystal's relaxation began in space group C2 with 18 atoms in the primitive cell, and ended within 0.03 Å of the higher symmetry of space group C2/m."]}, "run_times": {"this_property": ["r²SCAN single point with band energies, 5 runs (18 atoms, 48 k-points): from 7 s (bands at 57 k-points) to 61 s (bands at 267 k-points) on 16 vCPUs, summing to 2.9 min.", "r²SCAN single point with band energies, 2 runs (18 atoms, 48 k-points): 28 s (bands at 1 k-point) and 37 s (bands at 5 k-points) on 4 vCPUs (Intel Xeon).", "BoltzTraP2, band interpolation and Boltzmann transport (18 atoms, 4 bands, 577 irreducible k-points): 30 s on 4 vCPUs (AMD EPYC).", "Together these used 52 vCPU-minutes."]}}